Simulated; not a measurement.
{"series": "Defects on a site of Sb in zinc-blende GaSb, at the charge -1", "what_changes": "the guest", "about": "These values are gathered from the members' own records, and the series may have further members that aren't given here. A pair of members is compared in the methods that have both. The methods disagree on it if two put it in opposite orders, each by more than any stated margin, and it's otherwise too close to tell if one is within that margin. Signs are counted likewise. A percentage is null where the mean size is within the margin. Agreement between methods doesn't show that they're right.", "quantities": [{"quantity": "the relaxation volume with the Fermi level tied to the valence band's edge, in Å³", "methods_and_checks": ["Plane-wave PAW DFT, from supercells' stresses, with each method on its own lattice. Against measurements, and as a share of their mean size, HSE06 missed the volumes of 12 dopants in Si, Ge, GaAs and diamond by 20% on average, the pressure shifts of 16 levels in Si, Ge, GaAs and InP by 19%, and the traceless dipoles of 6 defects in Si and diamond by 26%, with every clear sign right. Most of those levels' shifts are largely the band's own. No other host was checked, and so no oxide or nitride."], "members": [{"member": "Ga on a site of Sb", "HSE06": -7.8, "DD-r²SCAN": -9.5, "r²SCAN": -10.1, "HSEsol": -8.6}, {"member": "Si on a site of Sb", "HSE06": -16.1, "DD-r²SCAN": -16.4, "r²SCAN": -16.9}], "agreement": {"margin": 0.7, "all methods": {"on_each_member's_sign": {"agree": 2, "disagree": 0}, "on_each_pair's_order": {"agree": 1, "disagree": 0}}, "DD-r²SCAN against HSE06": {"on_each_member's_sign": {"agree": 2, "disagree": 0}, "on_each_pair's_order": {"agree": 1, "disagree": 0}, "mean_difference": -1.0, "mean_absolute_difference_as_percent_of_the_mean_size": 8.4, "mean_absolute_difference_in_changes_between_members_as_percent_of_their_mean_size": 16.9}, "r²SCAN against HSE06": {"on_each_member's_sign": {"agree": 2, "disagree": 0}, "on_each_pair's_order": {"agree": 1, "disagree": 0}, "mean_difference": -1.55, "mean_absolute_difference_as_percent_of_the_mean_size": 13.0, "mean_absolute_difference_in_changes_between_members_as_percent_of_their_mean_size": 18.1}}}]}